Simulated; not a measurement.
{"material": "F-43m NbRuSb(110) on Fd-3m MgSc₂S₄(110)", "family": "junctions of semiconductors and insulators", "design": {"substrate": "MgSc2S4", "film": "NbRuSb", "fit": 1}, "method": "One abrupt interface between two stoichiometric slabs in vacuum, at 0 K, with the film strained to the substrate. Indices are on the axes of each space group's standard setting. Each crystal was relaxed beforehand in r²SCAN+rVV10 in VASP. The learned potential PET-MAD ranked its faces and endings, and with D3 chose the arrangement, and but for magnetic metals and some other magnets set the film's thinning and inner displacements and each slab's far face, which DFT holds as they are. r²SCAN+rVV10 in our DFT code (PAW, 480 eV, dipole correction) relaxed up to 6 Å on each side of the interface, and the same atoms of each slab alone, for up to three pairs of endings. The values are those of the pair with the highest work of separation less the cost of its two cuts, which is the potential's less what the bare slabs gain in DFT. Band edges are those of the unstrained bulk crystals in HSE06, plus any spin–orbit shift from r²SCAN in VASP, lined up by the atoms' potentials in each slab's middle, and followed to the interface along any field there.", "check_against_measurements": {"summary": "The valence offsets were compared with published measurements on 103 pairs, whatever face was measured, and the conduction offsets on 40, many of them derived from measured gaps. They were 0.91 and 0.93 eV off (root mean square). Half of the valence offsets were within 0.38 eV, but 19 missed by over 1 eV, and the worst by 3.9 eV. Sorted afterwards, those with a face that is said to be made neutral by a partly filled plane, or with a warning of a field, did no better than predicting no change, and those with a gap of over 6 eV were about 1.2 eV off. The work and the dipole are unchecked. About a fifth of the library was added after this comparison: most of its magnets, ordered alloys and semimetals, every crystal of over 24 atoms, and those with Pr, Nd or a noble gas.", "properties": {"valence offset": {"bar": "missed, with a mean error in a change of 0.92 eV, against a bar of 0.35 and 1.76 for predicting no change", "least_change_taken_as_resolved": "0.95 eV"}, "conduction offset": {"bar": "missed, with a mean error in a change of 0.70 eV, against a bar of 0.35 and 1.42 for predicting no change", "least_change_taken_as_resolved": "0.95 eV"}}}, "known_limit": "Our DFT code often warns that a k-mesh, which is shifted off Γ, lacks the crystal's symmetry. For 107 bulk crystals with that warning, the HSE06 gaps were within 0.1 eV of VASP's. Its effect on the slabs is untested.", "warnings": ["Nothing tests how far the two crystals would react in time, or whether this interface could be grown. Other faces, endings or oxygen contents can give very different values."], "caution": "Some of these results are doubtful; see the notes after them.", "substrate": {"formula": "MgSc2S4", "space_group": "Fd-3m", "lattice_lengths_A": [10.634, 10.634, 10.634], "face": "(110)", "cells_in_the_ending": 1, "outer_planes_before_relaxing": "ScS₂, Mg₂Sc₂S₄ at 2.0 Å (the cut goes through a plane of Sc₂S₄, and leaves it partly filled, with ScS₂)", "on_the_relaxed_bare_face": "each element's outermost atom lies at a depth of 0.0 Å for S, 0.5 Å for Sc and 1.8 Å for Mg", "hse06_gap_eV": 2.61, "r2scan_rvv10_gap_without_spin_orbit_coupling_eV": 1.96, "spin_orbit_coupling_included": false, "bare_ionisation_energy_eV": 6.82, "bare_electron_affinity_eV": 4.22}, "film": {"formula": "NbRuSb", "space_group": "F-43m", "lattice_lengths_A": [6.15, 6.15, 6.15], "face": "(110)", "cells_in_the_ending": 1, "outer_planes_before_relaxing": "NbRuSb, NbRuSb at 2.2 Å", "on_the_relaxed_bare_face": "each element's outermost atom lies at a depth of 0.0 Å for Sb, 0.4 Å for Nb and 0.4 Å for Ru", "note": "The lattice lengths are the unstrained crystal's, and the bare levels the strained film's.", "hse06_gap_eV": 0.99, "r2scan_rvv10_gap_without_spin_orbit_coupling_eV": 0.56, "spin_orbit_coupling_included": true, "bare_ionisation_energy_eV": 4.67, "bare_electron_affinity_eV": 3.68}, "fit": "3 cells of NbRuSb(110) on 1 of MgSc₂S₄(110), with [1-1-2] along [1-10], in 80.0 Å² and 169 atoms; the film is strained by −0.2% and −0.2% in the plane and +0.3% along its normal", "values": {"valence_offset_eV": 2.2, "conduction_offset_eV": 0.58, "work_of_separation_J_per_m2": 1.54, "shortest_distance_across_A": 2.34, "interface_dipole_eV": 0.05, "alignment": "staggered (type II), with the lower conduction edge in MgSc₂S₄ and the higher valence edge in NbRuSb"}, "standard_errors": {"valence_offset_eV": 0.2, "conduction_offset_eV": 0.2, "interface_dipole_eV": 0.2}, "definitions": {"valence_offset_eV": "The film's valence edge less the substrate's.", "conduction_offset_eV": "The film's conduction edge less the substrate's.", "work_of_separation_J_per_m2": "The energy to part the interface into two relaxed slabs, with the film still strained.", "shortest_distance_across_A": "The shortest distance between an atom of the substrate and one of the film.", "interface_dipole_eV": "How far joining raises the film's levels against the substrate's, from where a common vacuum level puts them.", "standard_errors": "Rough allowances for tied endings, a field in a slab, charge in r²SCAN's bands or a semimetal's gap on the k-mesh. They aren't statistical, and leave out the method's own error."}, "search": ["the learned potential PET-MAD, with D3's dispersion, relaxed 32 placings, and has a work of separation of 1.75 J/m² for this one", "MgSc₂S₄ ends, before relaxing and in one cell of its face, in ScS₂, Mg₂Sc₂S₄ at 2.0 Å (the cut goes through a plane of Sc₂S₄, and leaves it partly filled, with ScS₂)", "NbRuSb ends, before relaxing and in one cell of its face, in NbRuSb, NbRuSb at 2.2 Å"], "other_endings": [], "bonding": "shortest distance across 2.34 Å (Ru–S, the film's atom first); contacts within 1.17 times their covalent radii and 0.7 Å of both atoms' shortest: Ru–S 3.8 per nm² at 2.34–2.60 Å, Nb–S 6.3 per nm² at 2.40–2.94 Å, Ru–Sc 2.5 per nm² at 2.82–2.91 Å, Sb–Sc 3.8 per nm² at 2.91–3.19 Å", "structure": {"cell_A": [[7.52, 0.0, 0.0], [0.0, 10.634, 0.0], [0.0, 0.0, 56.0]], "symbols": "S Sc S Mg Mg Sc Sc S S S S S S Sc Sc S S Mg Mg Sc Sc S S S S S S Sc Sc S S Mg Mg Sc Sc S S S S S S Sc Sc S S Mg Mg Sc Sc S S S S S S Sc Sc S S Mg Mg Sc Sc S S S S S Sc S Nb Ru Sb Nb Ru Sb Nb Ru Sb Nb Ru Sb Nb Ru Sb Nb Ru Sb Nb Ru Sb Nb Ru Sb Nb Ru Sb Nb Ru Sb Nb Ru Sb Nb Ru Sb Nb Ru Sb Nb Ru Sb Nb Ru Sb Nb Ru Sb Nb Ru Sb Nb Ru Sb Nb Ru Sb Nb Ru Sb Nb Ru Sb Nb Ru Sb Nb Ru Sb Nb Ru Sb Nb Ru Sb Nb Ru Sb Nb Ru Sb Nb Ru Sb Nb Ru Sb Nb Ru Sb Nb Ru Sb Nb Ru Sb Nb Ru Sb", "substrate_atoms": 70, "positions_from_the_learned_potential_A": [[3.78, 6.37, 7.07], [3.76, 4.11, 7.59], [3.76, 1.55, 7.41], [3.76, 7.93, 8.9], [7.52, 5.18, 9.48], [2.06, 1.17, 9.25], [5.46, 1.18, 9.25], [5.6, 3.83, 9.21], [5.71, 9.4, 9.16], [1.92, 3.83, 9.21], [1.8, 9.39, 9.15], [3.76, 1.48, 11.03], [0.0, 1.29, 10.8], [0.0, 9.35, 10.92], [3.76, 4.07, 11.1], [3.76, 6.58, 11.13], [7.52, 6.78, 11.16], [0.0, 2.66, 12.91], [3.76, 0.0, 12.91], [5.64, 6.65, 12.91], [1.88, 6.65, 12.91], [1.77, 9.23, 12.91], [1.99, 4.07, 12.91], [5.75, 9.23, 12.91], [5.53, 4.07, 12.91], [0.0, 6.72, 14.68], [3.76, 6.57, 14.68], [3.76, 3.99, 14.79], [0.0, 9.3, 14.79], [0.0, 1.25, 14.91], [3.76, 1.41, 14.91], [3.76, 7.98, 16.67], [0.0, 5.32, 16.67], [1.88, 1.33, 16.67], [5.64, 1.33, 16.67], [5.53, 3.91, 16.67], [5.75, 9.38, 16.67], [1.99, 3.91, 16.67], [1.77, 9.38, 16.67], [3.76, 1.41, 18.44], [0.0, 1.25, 18.44], [0.0, 9.3, 18.55], [3.76, 3.99, 18.55], [3.76, 6.57, 18.67], [0.0, 6.72, 18.67], [0.02, 2.58, 20.47], [3.76, 0.0, 20.27], [5.68, 6.56, 20.42], [1.88, 6.59, 20.39], [1.84, 9.17, 20.47], [2.01, 4.02, 20.52], [5.67, 9.15, 20.59], [5.55, 4.01, 20.37], [0.06, 6.65, 22.11], [3.83, 6.44, 22.4], [3.87, 3.82, 22.27], [0.07, 9.26, 22.41], [0.09, 1.22, 22.53], [3.84, 1.27, 22.39], [3.85, 8.91, 22.79], [0.4, 5.05, 23.92], [2.01, 1.09, 24.16], [5.69, 1.26, 24.26], [5.81, 3.83, 23.82], [5.79, 9.33, 24.19], [2.41, 3.79, 24.72], [1.85, 9.24, 24.07], [3.83, 0.41, 25.73], [4.64, 5.81, 24.94], [6.95, 6.81, 25.41], [5.54, 9.33, 48.63], [5.49, 1.32, 48.61], [5.58, 4.05, 48.93], [6.74, 2.2, 46.66], [1.77, 1.35, 46.6], [4.23, 0.43, 46.54], [3.0, 2.22, 44.39], [5.5, 1.33, 44.4], [0.49, 0.45, 44.44], [6.75, 2.21, 42.24], [6.75, 4.87, 42.25], [4.24, 0.44, 42.25], [2.99, 2.21, 40.06], [5.49, 1.32, 40.07], [5.5, 3.98, 40.07], [6.75, 2.21, 37.88], [6.75, 4.87, 37.89], [4.24, 0.44, 37.89], [2.99, 2.21, 35.7], [5.49, 1.32, 35.7], [5.5, 3.98, 35.71], [6.75, 2.21, 33.52], [6.75, 4.87, 33.52], [4.24, 0.44, 33.53], [2.99, 2.21, 31.37], [5.5, 1.31, 31.37], [5.49, 3.98, 31.36], [6.76, 2.2, 29.2], [6.77, 4.89, 29.24], [4.23, 0.4, 29.25], [2.96, 2.26, 27.1], [5.49, 1.28, 27.13], [5.61, 3.93, 27.04], [0.52, 5.79, 48.63], [0.48, 8.41, 48.61], [0.57, 0.51, 48.93], [1.72, 9.29, 46.66], [4.28, 8.44, 46.6], [6.74, 7.52, 46.54], [5.5, 9.31, 44.39], [0.48, 8.42, 44.4], [3.0, 7.54, 44.44], [1.73, 9.3, 42.24], [1.73, 1.32, 42.25], [6.75, 7.53, 42.25], [5.49, 9.3, 40.06], [0.48, 8.41, 40.07], [0.48, 0.44, 40.07], [1.73, 9.3, 37.88], [1.73, 1.32, 37.89], [6.75, 7.53, 37.89], [5.49, 9.3, 35.7], [0.48, 8.41, 35.7], [0.48, 0.44, 35.71], [1.73, 9.3, 33.52], [1.73, 1.32, 33.52], [6.75, 7.53, 33.53], [5.49, 9.29, 31.36], [0.47, 8.42, 31.35], [0.49, 0.43, 31.34], [1.7, 9.3, 29.1], [1.75, 1.34, 29.17], [6.72, 7.56, 29.2], [5.52, 9.33, 26.9], [0.42, 8.42, 27.08], [0.51, 0.54, 26.88], [3.03, 2.24, 48.63], [2.98, 4.87, 48.61], [3.08, 7.6, 48.93], [4.23, 5.75, 46.66], [6.79, 4.9, 46.6], [1.73, 3.98, 46.54], [0.49, 5.76, 44.39], [2.99, 4.87, 44.4], [5.5, 3.99, 44.44], [4.24, 5.75, 42.24], [4.24, 8.41, 42.25], [1.74, 3.98, 42.25], [0.48, 5.75, 40.06], [2.99, 4.87, 40.07], [2.99, 7.53, 40.07], [4.24, 5.75, 37.88], [4.24, 8.41, 37.89], [1.74, 3.98, 37.89], [0.48, 5.75, 35.7], [2.99, 4.87, 35.7], [2.99, 7.53, 35.71], [4.24, 5.75, 33.52], [4.24, 8.41, 33.52], [1.74, 3.98, 33.53], [0.48, 5.77, 31.38], [2.99, 4.88, 31.37], [2.99, 7.54, 31.33], [4.22, 5.76, 29.15], [4.24, 8.41, 29.13], [1.75, 3.97, 29.24], [0.56, 5.74, 27.22], [3.0, 4.84, 27.01], [3.06, 7.58, 26.86]], "relaxed_positions_A": [[3.78, 6.37, 7.07], [3.76, 4.11, 7.59], [3.76, 1.55, 7.41], [3.76, 7.93, 8.9], [7.52, 5.18, 9.48], [2.06, 1.17, 9.25], [5.46, 1.18, 9.25], [5.6, 3.83, 9.21], [5.71, 9.4, 9.16], [1.92, 3.83, 9.21], [1.8, 9.39, 9.15], [3.76, 1.48, 11.03], [0.0, 1.29, 10.8], [0.0, 9.35, 10.92], [3.76, 4.07, 11.1], [3.76, 6.58, 11.13], [7.52, 6.78, 11.16], [0.0, 2.66, 12.91], [3.76, 0.0, 12.91], [5.64, 6.65, 12.91], [1.88, 6.65, 12.91], [1.77, 9.23, 12.91], [1.99, 4.07, 12.91], [5.75, 9.23, 12.91], [5.53, 4.07, 12.91], [0.0, 6.72, 14.68], [3.76, 6.57, 14.68], [3.76, 3.99, 14.79], [0.0, 9.3, 14.79], [0.0, 1.25, 14.91], [3.76, 1.41, 14.91], [3.76, 7.98, 16.67], [0.0, 5.32, 16.67], [1.88, 1.33, 16.67], [5.64, 1.33, 16.67], [5.53, 3.91, 16.67], [5.75, 9.38, 16.67], [1.99, 3.91, 16.67], [1.77, 9.38, 16.67], [3.76, 1.41, 18.44], [0.0, 1.25, 18.44], [0.0, 9.3, 18.55], [3.76, 3.99, 18.55], [3.76, 6.57, 18.67], [0.0, 6.72, 18.67], [0.01, 2.6, 20.51], [3.76, 0.02, 20.3], [5.68, 6.56, 20.43], [1.89, 6.6, 20.42], [1.83, 9.18, 20.4], [2.01, 4.02, 20.49], [5.68, 9.16, 20.52], [5.53, 4.01, 20.36], [0.05, 6.66, 22.1], [3.83, 6.45, 22.36], [3.83, 3.84, 22.33], [0.07, 9.29, 22.39], [0.12, 1.24, 22.53], [3.85, 1.3, 22.38], [3.91, 8.88, 22.84], [0.39, 5.11, 23.96], [2.05, 1.03, 24.18], [5.68, 1.28, 24.27], [5.82, 3.84, 23.81], [5.83, 9.38, 24.15], [2.39, 3.83, 24.7], [1.87, 9.21, 24.0], [3.85, 0.41, 25.76], [4.7, 5.8, 25.08], [6.95, 6.88, 25.44], [5.55, 9.32, 48.69], [5.5, 1.31, 48.67], [5.59, 4.04, 48.99], [6.75, 2.19, 46.72], [1.78, 1.34, 46.66], [4.24, 0.42, 46.6], [3.01, 2.2, 44.45], [5.51, 1.32, 44.46], [0.5, 0.43, 44.5], [6.76, 2.2, 42.3], [6.76, 4.86, 42.31], [4.26, 0.43, 42.31], [3.0, 2.2, 40.12], [5.5, 1.31, 40.13], [5.51, 3.97, 40.13], [6.76, 2.2, 37.94], [6.76, 4.86, 37.95], [4.26, 0.43, 37.95], [3.0, 2.2, 35.76], [5.5, 1.31, 35.77], [5.51, 3.97, 35.77], [6.76, 2.2, 33.58], [6.76, 4.86, 33.58], [4.26, 0.43, 33.59], [3.0, 2.19, 31.42], [5.51, 1.3, 31.41], [5.5, 3.96, 31.42], [6.76, 2.17, 29.24], [6.77, 4.88, 29.29], [4.24, 0.38, 29.27], [2.93, 2.24, 27.12], [5.5, 1.28, 27.17], [5.6, 3.91, 27.1], [0.54, 5.77, 48.69], [0.49, 8.4, 48.67], [0.58, 0.49, 48.99], [1.73, 9.28, 46.72], [4.29, 8.43, 46.66], [6.75, 7.51, 46.6], [5.52, 9.29, 44.45], [0.5, 8.41, 44.46], [3.01, 7.52, 44.5], [1.75, 9.29, 42.3], [1.75, 1.31, 42.31], [6.76, 7.52, 42.31], [5.5, 9.29, 40.12], [0.49, 8.4, 40.13], [0.5, 0.43, 40.13], [1.75, 9.29, 37.94], [1.75, 1.31, 37.95], [6.76, 7.52, 37.95], [5.5, 9.29, 35.76], [0.49, 8.4, 35.77], [0.5, 0.43, 35.77], [1.75, 9.29, 33.58], [1.75, 1.31, 33.58], [6.76, 7.52, 33.59], [5.5, 9.27, 31.4], [0.48, 8.41, 31.41], [0.51, 0.42, 31.4], [1.71, 9.29, 29.15], [1.76, 1.34, 29.2], [6.72, 7.53, 29.27], [5.55, 9.27, 26.95], [0.41, 8.41, 27.17], [0.51, 0.51, 26.93], [3.04, 2.23, 48.69], [2.99, 4.85, 48.67], [3.09, 7.58, 48.99], [4.24, 5.73, 46.72], [6.8, 4.89, 46.66], [1.74, 3.97, 46.6], [0.5, 5.75, 44.45], [3.0, 4.86, 44.46], [5.52, 3.98, 44.5], [4.25, 5.74, 42.3], [4.25, 8.4, 42.31], [1.75, 3.97, 42.31], [0.49, 5.74, 40.12], [3.0, 4.86, 40.13], [3.0, 7.52, 40.13], [4.25, 5.74, 37.94], [4.25, 8.4, 37.95], [1.75, 3.97, 37.95], [0.49, 5.74, 35.76], [3.0, 4.86, 35.77], [3.0, 7.52, 35.77], [4.25, 5.74, 33.58], [4.25, 8.4, 33.58], [1.75, 3.97, 33.59], [0.5, 5.75, 31.43], [3.0, 4.87, 31.42], [3.0, 7.53, 31.39], [4.22, 5.74, 29.19], [4.24, 8.38, 29.18], [1.75, 3.97, 29.3], [0.49, 5.69, 27.22], [2.95, 4.79, 27.05], [3.03, 7.56, 26.91]], "largest_force_eV_per_A": 0.062}, "notes_on_the_results": {"warnings": ["MgSc₂S₄'s bare levels, and so the dipole, are those of its partly filled plane, and may be far from a real surface's. So may the line-up, where the crystals hardly bond.", "Alone, the slab of NbRuSb has states deep in its gap, as a face that isn't fully reconstructed does. Its bare levels, the dipole and the work may therefore be far from a real surface's, and so may the line-up where the crystals hardly bond.", "In r²SCAN's narrower gaps the two crystals' bands overlap, so charge that passes between them may make the offsets too small.", "The joined cell has rearranged, moving an atom of S in MgSc₂S₄ by 3.3 Å, and another search could end elsewhere."]}, "run_times": ["structure search with the learned potential PET-MAD and D3 (169 atoms): 415 s on 16 vCPUs (Intel Xeon).", "r²SCAN+rVV10 potentials and edges of a bulk crystal in our DFT code, 2 runs (3 to 14 atoms): 7 to 10 s each on 16 vCPUs (AMD EPYC, Intel Xeon).", "HSE06 band edges of a bulk crystal in our DFT code, 2 runs (3 to 14 atoms): 9 to 12 s each on 16 vCPUs (AMD EPYC).", "r²SCAN+rVV10 relaxation of a slab in our DFT code, 3 runs (70 to 169 atoms): 63 to 646 s each on 16 vCPUs (Intel Xeon).", "r²SCAN+rVV10 single point of a slab in our DFT code, 3 runs (70 to 169 atoms): 52 to 232 s each on 16 vCPUs (Intel Xeon)."]}